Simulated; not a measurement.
{"material": "amorphous Si₇₄La₁₆Ta₁₀ oxynitride with 35% N", "family": "silicate, aluminate and oxynitride glasses", "design": {"Al": 0, "Mg": 0, "Sr": 0, "La": 16, "Y": 0, "Sc": 0, "Ta": 10, "Ti": 0, "nitrogen": 35}, "nominal_atomic_percent": {"Si": 27.65, "La": 5.98, "Ta": 3.74, "O": 40.72, "N": 21.92}, "method": "One small cell of this glass, which a learned potential quenched from the melt. r²SCAN in the DFT code relaxed the atoms without spin, in a cell whose volume the potential had set, and HSE06 was run on the result. A gap lies between a cell's highest filled and lowest empty levels at Γ, so tail and defect states count. The formation energy is from the elements' crystals and O₂ and N₂ molecules, with no correction. The quench is many orders of magnitude faster than any real melt's, and the glass has no hydrogen or pores, so a deposited film may be denser or lighter. This composition may crystallise, unmix or lose nitrogen when it is really melted.", "check_against_measurements": "None of these values has been checked against measurements.", "atoms_in_the_cell": {"La": 5, "N": 18, "O": 32, "Si": 22, "Ta": 3}, "shows_crystalline_order": false, "formation_energy_ev_per_atom": -2.303, "r2scan_gap_ev": 3.027, "hse06_gap_ev": 4.019, "relaxation": {"converged": true, "steps": 19, "energy_change_ev": -0.435, "largest_force_left_ev_per_angstrom": 0.045}, "structure_from_the_learned_potential": {"cubic_cell_side_angstrom": 10.321, "positions_angstrom": {"La": [[7.433, 4.307, 5.35], [2.077, 10.299, 0.934], [0.539, 6.173, 6.615], [5.256, 9.188, 8.484], [8.683, 1.267, 3.17]], "N": [[8.076, 8.732, 9.099], [6.199, 1.047, 7.497], [8.606, 6.492, 2.795], [3.949, 6.714, 4.44], [8.211, 10.004, 5.886], [8.843, 5.732, 9.167], [3.075, 1.276, 4.168], [0.454, 1.244, 5.596], [4.119, 1.274, 1.563], [1.9, 7.453, 8.058], [3.78, 8.935, 2.407], [7.702, 2.974, 9.151], [1.61, 5.174, 9.327], [8.66, 7.171, 6.648], [6.734, 7.715, 4.568], [9.423, 0.897, 8.17], [10.291, 3.306, 9.748], [3.829, 7.578, 10.084]], "O": [[3.972, 5.63, 8.187], [6.467, 6.941, 8.239], [9.063, 0.84, 0.23], [5.932, 7.369, 1.816], [1.976, 9.241, 4.621], [2.104, 3.459, 5.504], [0.871, 8.047, 2.27], [7.77, 4.51, 1.067], [2.68, 10.013, 8.794], [5.712, 5.821, 6.243], [10.272, 5.228, 1.276], [2.66, 3.935, 3.103], [0.714, 0.609, 2.937], [7.472, 2.074, 5.159], [5.559, 0.297, 4.947], [0.45, 9.318, 7.022], [1.625, 2.674, 7.793], [6.257, 5.356, 3.367], [5.086, 2.354, 9.544], [3.364, 6.408, 2.039], [6.095, 5.029, 9.492], [9.991, 3.898, 6.351], [9.329, 8.502, 4.223], [0.41, 9.284, 9.634], [4.668, 3.97, 1.367], [2.644, 2.684, 10.269], [4.639, 3.589, 4.453], [5.966, 3.826, 7.392], [0.843, 6.606, 4.223], [4.862, 8.346, 6.525], [8.893, 3.709, 3.237], [6.611, 0.448, 2.578]], "Si": [[7.59, 4.581, 9.791], [9.132, 2.104, 9.365], [3.116, 2.944, 4.345], [8.914, 4.908, 2.146], [6.903, 6.857, 3.067], [4.327, 7.608, 1.358], [6.777, 0.779, 5.933], [10.041, 7.399, 3.246], [1.561, 0.512, 4.353], [9.742, 0.232, 6.629], [9.198, 9.916, 9.367], [1.616, 3.407, 9.238], [0.871, 2.797, 6.327], [5.258, 7.219, 5.464], [1.476, 9.041, 8.309], [8.175, 8.307, 5.43], [8.105, 7.228, 8.317], [6.213, 2.483, 8.368], [2.885, 6.508, 9.059], [5.58, 5.462, 7.942], [10.293, 5.062, 9.968], [4.205, 2.61, 0.557]], "Ta": [[2.529, 7.723, 3.602], [4.786, 0.31, 3.082], [4.315, 4.92, 2.997]]}}, "structure_relaxed_by_dft": {"cubic_cell_side_angstrom": 10.321, "positions_angstrom": {"La": [[7.493, 4.311, 5.444], [1.965, 9.93, 0.977], [0.56, 6.288, 6.61], [5.318, 9.46, 8.675], [8.587, 1.357, 3.009]], "N": [[8.014, 8.8, 9.117], [6.298, 1.065, 7.4], [8.592, 6.465, 2.801], [3.839, 7.16, 4.947], [8.237, 10.004, 5.841], [8.79, 5.749, 9.271], [3.01, 1.28, 4.119], [0.433, 1.312, 5.574], [3.922, 1.058, 1.413], [1.939, 7.517, 8.058], [3.822, 8.86, 2.508], [7.723, 2.996, 9.083], [1.561, 5.251, 9.33], [8.63, 7.191, 6.754], [6.767, 7.681, 4.613], [9.426, 0.92, 8.122], [0.01, 3.308, 9.7], [3.677, 7.559, 10.284]], "O": [[3.952, 5.674, 8.278], [6.436, 6.903, 8.433], [9.032, 0.88, 0.175], [5.994, 7.373, 1.83], [1.866, 9.295, 4.578], [1.984, 3.566, 5.298], [0.756, 8.082, 2.203], [7.806, 4.351, 1.1], [2.658, 10.052, 8.835], [5.741, 5.899, 6.356], [10.273, 5.189, 1.298], [2.732, 3.829, 2.889], [0.575, 0.628, 2.925], [7.469, 2.082, 5.062], [5.6, 0.277, 4.824], [0.47, 9.357, 6.968], [1.657, 2.84, 7.658], [6.213, 5.341, 3.393], [5.195, 2.007, 9.494], [3.61, 6.307, 2.34], [6.032, 4.926, 9.59], [9.925, 3.959, 6.335], [9.393, 8.359, 4.334], [0.355, 9.276, 9.559], [4.878, 3.607, 1.246], [2.789, 2.851, 10.05], [4.611, 3.515, 4.357], [5.885, 3.833, 7.43], [0.906, 6.558, 4.154], [5.299, 8.578, 6.715], [8.911, 3.748, 3.31], [6.464, 0.527, 2.398]], "Si": [[7.567, 4.556, 9.822], [9.157, 2.131, 9.299], [3.047, 2.937, 4.254], [8.917, 4.884, 2.164], [6.905, 6.836, 3.118], [4.369, 7.55, 1.475], [6.794, 0.757, 5.832], [10.057, 7.366, 3.231], [1.471, 0.56, 4.301], [9.75, 0.271, 6.58], [9.171, 9.953, 9.327], [1.636, 3.494, 9.138], [0.827, 2.891, 6.235], [5.364, 7.363, 5.681], [1.482, 9.102, 8.272], [8.197, 8.292, 5.481], [8.038, 7.253, 8.411], [6.255, 2.454, 8.305], [2.849, 6.561, 9.117], [5.554, 5.471, 8.041], [10.267, 5.062, 9.98], [4.187, 2.348, 0.392]], "Ta": [[2.574, 7.718, 3.793], [4.722, 0.279, 3.035], [4.457, 4.6, 2.736]]}}, "run_times": ["a learned potential's quench at 7 K/ps in LAMMPS, 4 melts to a run, 4 runs (399 to 404 atoms): 3,889 to 4,733 s each on 4 vCPUs (AMD EPYC).", "a learned potential's quench of 6 small cells in LAMMPS (83 atoms): 269 s on 4 vCPUs (AMD EPYC).", "r²SCAN relaxation, 6 runs (78 to 83 atoms): 41 to 240 s each on 16 vCPUs (Intel Xeon).", "r²SCAN single point, 6 runs (78 to 83 atoms): 10 to 16 s each on 16 vCPUs (Intel Xeon).", "HSE06 single point, 6 runs (78 to 83 atoms): 21 to 34 s each on 16 vCPUs (Intel Xeon)."]}